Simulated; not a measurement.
{"material": "R-3m Y₂C(10-14) on Pnna GeAsSe(001)", "family": "metals on semiconductors and insulators", "design": {"substrate": "GeAsSe", "film": "Y2C", "fit": 1}, "method": "One abrupt interface between two stoichiometric slabs in vacuum, at 0 K, with the film strained to the substrate. Indices are on the axes of each space group's standard setting. Each crystal was relaxed beforehand in r²SCAN+rVV10 in VASP. The learned potential PET-MAD ranked its faces and endings, and with D3 chose the arrangement, and but for magnetic metals and some other magnets set the film's thinning and inner displacements and each slab's far face, which DFT holds as they are. r²SCAN+rVV10 in our DFT code (PAW, 480 eV, dipole correction) relaxed up to 6 Å on each side of the interface, and the same atoms of each slab alone, for up to three pairs of endings. The values are those of the pair with the highest work of separation less the cost of its two cuts, which is the potential's less what the bare slabs gain in DFT. Band edges are those of the unstrained bulk crystals in HSE06, plus any spin–orbit shift from r²SCAN in VASP, lined up by the atoms' potentials in each slab's middle, and followed to the interface along any field there.", "check_against_measurements": {"summary": "The barriers were compared with published measurements on 249 pairs, whatever face was measured and with a pair's two barriers related by its measured gap, and were 0.45 eV off for electrons and 0.53 for holes (root mean square), with the largest misses on wide gaps. Their differences between two substrates under one metal beat predicting none, though for electrons only narrowly without the gaps of over 5 eV, but those between two metals on one substrate didn't: they were 0.44 eV off against 0.38, though 70% of those measured at 0.2 eV or more had the right sign. The works were compared with those of 62 pairs, mostly from liquid drops on ceramics or glass and then raised by 28% (the median by which the solid metals' calculated surface energies exceed their liquids' measured surface tensions), and were 0.76 J/m² too high on average, most of all on nitrides, SiC and diamond, and their differences were worse than predicting none (1.04 against 0.54 J/m²). The dipole is unchecked. Where two metals' barriers were calculated to differ by 0.65 eV or more, the measured difference was typically a third of that, so a ranking of metals is the calculation's, and may not hold in real contacts. The 25 electron barriers that were calculated at 0.6 eV or less, with 1.5 eV or more for holes, were 0.5 eV too low on average. About a fifth of the library was added after this comparison: most of its magnets, ordered alloys and semimetals, every crystal of over 24 atoms, and those with Pr, Nd or a noble gas. Eleven electron barriers with those metals, seven of them Cr's, were then 0.77 eV off, or 0.43 without Cr on BN, which was 2.2 eV too low. Three more were stopped unfinished.", "properties": {"electron barrier": {"bar": "missed, with an error in a change of substrate of 0.63 eV, against a bar of 0.40 and 1.31 for predicting no change", "least_change_taken_as_resolved": "0.65 eV"}, "hole barrier": {"bar": "missed, with an error in a change of substrate of 0.80 eV, against a bar of 0.40 and 1.71 for predicting no change", "least_change_taken_as_resolved": "0.8 eV"}}, "failed": {"a barrier's change between two metals on one substrate": "an error of 0.44 eV, against a bar of 0.40 and 0.38 for predicting no change", "work of separation": "an error in a change of 1.04 J/m², against a bar of 0.45 and 0.54 for predicting no change"}}, "known_limit": "Against measurements of liquid metals on crystals with a gap, this method's works of separation did worse than predicting no change. They are those of ideal, clean faces, and can be many times the measured ones, above all on diamond, SiC and nitrides.", "warnings": ["Nothing tests how far the two crystals would react in time, or whether this interface could be grown. Other faces, endings or oxygen contents can give very different values."], "caution": "Some of these results are doubtful; see the notes after them.", "substrate": {"formula": "GeAsSe", "space_group": "Pnna", "lattice_lengths_A": [5.091, 10.189, 11.843], "face": "(001)", "cells_in_the_ending": 1, "outer_planes_before_relaxing": "As₂Se₂, Ge₃ at 1.6 Å, Ge at 1.8 Å", "on_the_relaxed_bare_face": "each element's outermost atom lies at a depth of 0.0 Å for Se, 0.3 Å for As and 1.5 Å for Ge", "hse06_gap_eV": 2.28, "r2scan_rvv10_gap_without_spin_orbit_coupling_eV": 1.83, "spin_orbit_coupling_included": true, "bare_ionisation_energy_eV": 6.04, "bare_electron_affinity_eV": 3.76}, "film": {"formula": "Y2C", "space_group": "R-3m", "lattice_lengths_A": [3.61, 3.61, 18.305], "face": "(10-14)", "cells_in_the_ending": 1, "outer_planes_before_relaxing": "Y₂C, Y₂C at 2.7 Å", "on_the_relaxed_bare_face": "each element's outermost atom lies at a depth of 0.0 Å for Y and 0.3 Å for C", "note": "The lattice lengths are the unstrained crystal's, and the bare levels the strained film's.", "bare_work_function_eV": 2.9}, "fit": "4 cells of Y₂C(10-14) on 2 of GeAsSe(001), with [04-4-1] along [100], in 103.7 Å² and 156 atoms; the film is strained by −0.2% and −2.5% in the plane and +1.3% along its normal", "values": {"electron_barrier_eV": 1.57, "hole_barrier_eV": 0.71, "work_of_separation_J_per_m2": 2.16, "shortest_distance_across_A": 2.74, "interface_dipole_eV": -2.43}, "standard_errors": {}, "definitions": {"electron_barrier_eV": "The substrate's conduction edge less the Fermi level.", "hole_barrier_eV": "The Fermi level less the substrate's valence edge.", "work_of_separation_J_per_m2": "The energy to part the interface into two relaxed slabs, with the film still strained.", "shortest_distance_across_A": "The shortest distance between an atom of the substrate and one of the film.", "interface_dipole_eV": "How far joining raises the film's levels against the substrate's, from where a common vacuum level puts them."}, "search": ["the learned potential PET-MAD, with D3's dispersion, relaxed 32 placings, and has a work of separation of 1.81 J/m² for this one", "GeAsSe ends, before relaxing and in one cell of its face, in As₂Se₂, Ge₃ at 1.6 Å, Ge at 1.8 Å", "Y₂C ends, before relaxing and in one cell of its face, in Y₂C, Y₂C at 2.7 Å"], "other_endings": [], "bonding": "shortest distance across 2.74 Å (Y–Se, the film's atom first); contacts within 1.17 times their covalent radii and 0.7 Å of both atoms' shortest: Y–Se 13.5 per nm² at 2.74–2.96 Å, Y–As 8.7 per nm² at 2.85–3.12 Å, Y–Ge 3.9 per nm² at 3.36–3.43 Å", "structure": {"cell_A": [[10.182, 0.0, 0.0], [0.0, 10.189, 0.0], [0.0, 0.0, 48.0]], "symbols": "Se Se As As Ge Ge Ge Ge As As Se Se Se Se As As Ge Ge Ge Ge As As Se Se Se Se As As Ge Ge Ge Ge As As Se Se Se Se As As Ge Ge Ge Ge As As Se Se Se Se As As Ge Ge Ge Ge As As Se Se Se Se As As Ge Ge Ge Ge As As Se Se Se Se As As Ge Ge Ge Ge As As Se Se Se Se As As Ge Ge Ge Ge As As Se Se Y C Y Y C Y Y C Y Y C Y Y C Y Y C Y Y C Y Y C Y Y C Y Y C Y Y C Y Y C Y Y C Y Y C Y Y C Y Y C Y Y C Y Y C Y Y C Y Y C Y", "substrate_atoms": 96, "positions_from_the_learned_potential_A": [[4.74, 1.58, 6.93], [2.9, 8.61, 6.93], [0.4, 5.96, 7.21], [2.15, 4.23, 7.21], [3.82, 10.19, 8.41], [1.52, 7.64, 8.61], [1.03, 2.56, 8.6], [3.82, 5.1, 8.81], [0.41, 9.31, 10.01], [2.15, 0.88, 10.01], [4.72, 3.49, 10.28], [2.92, 6.7, 10.28], [0.36, 6.69, 12.91], [2.18, 3.5, 12.91], [4.69, 0.87, 13.14], [2.95, 9.32, 13.14], [1.27, 5.09, 14.39], [3.6, 2.55, 14.57], [4.04, 7.64, 14.57], [1.27, 0.0, 14.74], [4.69, 4.22, 16.0], [2.95, 5.97, 16.0], [0.36, 8.6, 16.23], [2.18, 1.59, 16.23], [4.73, 1.59, 18.83], [2.91, 8.6, 18.83], [0.4, 5.97, 19.06], [2.15, 4.22, 19.06], [3.82, 0.0, 20.32], [1.5, 7.64, 20.49], [1.05, 2.55, 20.49], [3.82, 5.09, 20.67], [0.4, 9.32, 21.92], [2.15, 0.87, 21.92], [4.73, 3.5, 22.15], [2.91, 6.69, 22.15], [0.28, 6.58, 25.01], [2.31, 3.41, 24.77], [4.59, 0.9, 24.83], [2.76, 9.38, 24.77], [1.23, 4.82, 26.28], [3.4, 2.26, 26.65], [3.74, 7.68, 26.23], [1.39, 0.53, 26.42], [4.72, 4.38, 27.81], [2.83, 5.95, 27.71], [0.58, 9.09, 28.29], [3.66, 2.08, 30.25], [9.83, 1.58, 6.93], [7.99, 8.61, 6.93], [5.49, 5.96, 7.21], [7.24, 4.23, 7.21], [8.91, 10.19, 8.41], [6.61, 7.64, 8.61], [6.12, 2.56, 8.6], [8.91, 5.1, 8.81], [5.5, 9.31, 10.01], [7.24, 0.88, 10.01], [9.81, 3.49, 10.28], [8.02, 6.7, 10.28], [5.46, 6.69, 12.91], [7.27, 3.5, 12.91], [9.78, 0.87, 13.14], [8.04, 9.32, 13.14], [6.36, 5.09, 14.39], [8.69, 2.55, 14.57], [9.13, 7.64, 14.57], [6.36, 0.0, 14.74], [9.78, 4.22, 16.0], [8.04, 5.97, 16.0], [5.46, 8.6, 16.23], [7.27, 1.59, 16.23], [9.82, 1.59, 18.83], [8.0, 8.6, 18.83], [5.49, 5.97, 19.06], [7.24, 4.22, 19.06], [8.91, 0.0, 20.32], [6.59, 7.64, 20.49], [6.14, 2.55, 20.49], [8.91, 5.09, 20.67], [5.49, 9.32, 21.92], [7.24, 0.87, 21.92], [9.82, 3.5, 22.15], [8.0, 6.69, 22.15], [5.5, 6.84, 24.88], [7.31, 3.89, 24.96], [9.65, 0.85, 24.87], [8.08, 9.13, 25.03], [6.49, 5.47, 26.57], [8.64, 2.52, 26.32], [9.28, 7.77, 26.7], [6.21, 10.07, 26.32], [10.04, 3.65, 27.84], [8.02, 6.48, 28.27], [4.89, 8.85, 27.98], [7.2, 1.37, 27.91], [6.64, 1.73, 41.07], [1.36, 4.46, 40.79], [3.84, 4.53, 40.79], [3.99, 6.94, 38.39], [3.91, 4.47, 38.35], [3.83, 2.0, 38.24], [3.91, 4.47, 35.86], [3.83, 2.0, 35.74], [6.3, 2.09, 35.61], [6.4, 4.56, 33.24], [6.3, 2.1, 33.17], [6.23, 9.8, 33.09], [6.39, 1.99, 30.68], [3.71, 7.21, 30.81], [3.57, 4.87, 30.41], [4.1, 9.37, 41.07], [9.0, 1.92, 40.79], [1.3, 1.98, 40.79], [1.44, 4.39, 38.39], [1.36, 1.92, 38.35], [1.28, 9.64, 38.24], [1.36, 1.92, 35.86], [1.29, 9.64, 35.74], [3.75, 9.73, 35.61], [3.84, 2.0, 33.22], [3.72, 9.75, 33.17], [3.65, 7.26, 33.09], [3.87, 9.59, 30.66], [1.16, 4.69, 30.73], [0.94, 2.35, 30.05], [1.55, 6.82, 41.07], [6.46, 9.56, 40.79], [8.94, 9.63, 40.79], [9.08, 1.85, 38.39], [9.0, 9.57, 38.35], [8.92, 7.09, 38.24], [9.0, 9.56, 35.86], [8.92, 7.09, 35.74], [1.21, 7.18, 35.61], [1.27, 9.63, 33.24], [1.17, 7.21, 33.16], [1.08, 4.74, 33.03], [1.32, 7.09, 30.5], [8.85, 2.08, 30.72], [8.58, 9.98, 30.04], [9.19, 4.27, 41.07], [3.91, 7.01, 40.79], [6.39, 7.08, 40.79], [6.53, 9.49, 38.39], [6.45, 7.02, 38.35], [6.37, 4.55, 38.24], [6.46, 7.01, 35.86], [6.38, 4.55, 35.74], [8.84, 4.63, 35.61], [8.92, 7.1, 33.21], [8.83, 4.66, 33.16], [8.79, 2.18, 33.02], [8.92, 4.58, 30.5], [6.35, 9.68, 30.81], [6.05, 7.38, 30.16]], "relaxed_positions_A": [[4.74, 1.58, 6.93], [2.9, 8.61, 6.93], [0.4, 5.96, 7.21], [2.15, 4.23, 7.21], [3.82, 10.19, 8.41], [1.52, 7.64, 8.61], [1.03, 2.56, 8.6], [3.82, 5.1, 8.81], [0.41, 9.31, 10.01], [2.15, 0.88, 10.01], [4.72, 3.49, 10.28], [2.92, 6.7, 10.28], [0.36, 6.69, 12.91], [2.18, 3.5, 12.91], [4.69, 0.87, 13.14], [2.95, 9.32, 13.14], [1.27, 5.09, 14.39], [3.6, 2.55, 14.57], [4.04, 7.64, 14.57], [1.27, 0.0, 14.74], [4.69, 4.22, 16.0], [2.95, 5.97, 16.0], [0.36, 8.6, 16.23], [2.18, 1.59, 16.23], [4.73, 1.59, 18.83], [2.91, 8.6, 18.83], [0.4, 5.97, 19.06], [2.15, 4.22, 19.06], [3.82, 0.0, 20.32], [1.5, 7.64, 20.49], [1.05, 2.55, 20.49], [3.82, 5.09, 20.67], [0.4, 9.32, 21.92], [2.15, 0.87, 21.92], [4.73, 3.5, 22.15], [2.91, 6.69, 22.15], [0.01, 6.69, 25.02], [2.07, 3.44, 24.79], [4.25, 0.98, 25.04], [2.41, 9.49, 25.17], [1.02, 4.95, 26.23], [3.07, 2.39, 26.77], [3.63, 7.64, 26.14], [0.72, 0.16, 26.93], [4.57, 4.4, 27.57], [2.7, 5.98, 27.66], [1.29, 9.77, 30.56], [3.89, 2.01, 30.45], [9.83, 1.58, 6.93], [7.99, 8.61, 6.93], [5.49, 5.96, 7.21], [7.24, 4.23, 7.21], [8.91, 10.19, 8.41], [6.61, 7.64, 8.61], [6.12, 2.56, 8.6], [8.91, 5.1, 8.81], [5.5, 9.31, 10.01], [7.24, 0.88, 10.01], [9.81, 3.49, 10.28], [8.02, 6.7, 10.28], [5.46, 6.69, 12.91], [7.27, 3.5, 12.91], [9.78, 0.87, 13.14], [8.04, 9.32, 13.14], [6.36, 5.09, 14.39], [8.69, 2.55, 14.57], [9.13, 7.64, 14.57], [6.36, 0.0, 14.74], [9.78, 4.22, 16.0], [8.04, 5.97, 16.0], [5.46, 8.6, 16.23], [7.27, 1.59, 16.23], [9.82, 1.59, 18.83], [8.0, 8.6, 18.83], [5.49, 5.97, 19.06], [7.24, 4.22, 19.06], [8.91, 0.0, 20.32], [6.59, 7.64, 20.49], [6.14, 2.55, 20.49], [8.91, 5.09, 20.67], [5.49, 9.32, 21.92], [7.24, 0.87, 21.92], [9.82, 3.5, 22.15], [8.0, 6.69, 22.15], [5.19, 6.75, 24.65], [6.99, 3.72, 24.76], [9.53, 0.76, 24.89], [7.87, 9.09, 25.1], [6.54, 5.56, 26.34], [8.49, 2.57, 26.11], [9.5, 8.17, 26.81], [6.05, 10.16, 26.31], [9.75, 3.8, 27.7], [9.09, 7.1, 29.09], [5.04, 8.65, 27.88], [7.11, 1.47, 27.84], [6.99, 1.53, 41.14], [1.71, 4.27, 40.86], [4.19, 4.34, 40.86], [4.34, 6.75, 38.46], [4.26, 4.28, 38.42], [4.18, 1.81, 38.31], [4.26, 4.27, 35.93], [4.18, 1.81, 35.81], [6.65, 1.89, 35.68], [6.74, 4.36, 33.32], [6.64, 1.93, 33.21], [6.56, 9.61, 33.03], [6.66, 1.84, 30.66], [4.07, 7.06, 30.77], [3.82, 4.75, 30.3], [4.45, 9.17, 41.14], [9.35, 1.72, 40.86], [1.65, 1.79, 40.86], [1.79, 4.2, 38.46], [1.71, 1.73, 38.42], [1.63, 9.45, 38.31], [1.71, 1.73, 35.93], [1.64, 9.45, 35.81], [4.1, 9.54, 35.68], [4.2, 1.8, 33.3], [4.09, 9.55, 33.24], [3.99, 7.06, 33.04], [4.16, 9.44, 30.59], [1.42, 4.56, 30.63], [1.17, 2.3, 29.53], [1.9, 6.63, 41.14], [6.81, 9.36, 40.86], [9.29, 9.43, 40.86], [9.43, 1.65, 38.46], [9.35, 9.37, 38.42], [9.27, 6.9, 38.31], [9.35, 9.37, 35.93], [9.27, 6.9, 35.81], [1.56, 6.99, 35.68], [1.66, 9.41, 33.31], [1.48, 7.01, 33.24], [1.42, 4.57, 32.95], [1.59, 6.96, 30.35], [9.03, 2.09, 30.58], [8.79, 9.98, 29.61], [9.54, 4.08, 41.14], [4.26, 6.82, 40.86], [6.74, 6.88, 40.86], [6.88, 9.3, 38.46], [6.8, 6.83, 38.42], [6.72, 4.35, 38.31], [6.81, 6.82, 35.93], [6.73, 4.35, 35.81], [9.19, 4.44, 35.68], [9.27, 6.9, 33.3], [9.15, 4.49, 33.21], [9.13, 2.02, 32.9], [9.19, 4.49, 30.46], [6.66, 9.58, 30.73], [6.39, 7.3, 30.02]], "largest_force_eV_per_A": 0.059}, "notes_on_the_results": {"warnings": ["The joined cell has rearranged, moving an atom of Se in GeAsSe by 2.9 Å, and another search could end elsewhere.", "The crystals have begun to react or mix, and the values include that. These atoms have lost at least half of their shortest bonds to their own crystal, and are bonded to the other: 1 Ge of GeAsSe (from Se to Y), 2 Se of GeAsSe (from Ge to Y) and 1 As of GeAsSe (from Ge to Y)."]}, "run_times": ["structure search with the learned potential PET-MAD and D3 (156 atoms): 317 s on 16 vCPUs (AMD EPYC).", "r²SCAN+rVV10 potentials and edges of a bulk crystal in our DFT code (24 atoms): 32 s on 16 vCPUs (Intel Xeon).", "HSE06 band edges of a bulk crystal in our DFT code (24 atoms): 33 s on 60 vCPUs (Intel Xeon).", "r²SCAN+rVV10 relaxation of a slab in our DFT code, 2 runs (96 to 156 atoms): 72 to 1,436 s each on 16 vCPUs (Intel Xeon).", "r²SCAN+rVV10 single point of a slab in our DFT code (156 atoms): 307 s on 60 vCPUs (AMD EPYC).", "r²SCAN+rVV10 single point of a slab in our DFT code (96 atoms): 299 s on 16 vCPUs (Intel Xeon).", "r²SCAN+rVV10 relaxation of a slab in our DFT code (60 atoms): 152 s on 16 vCPUs (Intel Xeon).", "r²SCAN+rVV10 single point of a slab in our DFT code (60 atoms): 169 s on 16 vCPUs (Intel Xeon)."]}